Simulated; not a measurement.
{"formula": "Ag9BS6", "space_group": "P1", "property": "effective masses", "method": {"name": "r²SCAN without spin–orbit coupling or phonons, as the bare bands' conductivity masses, averaged over each edge's carriers at 300 K", "program": "The DFT code and BoltzTraP2 26.3.1"}, "notes": ["A carrier's mass is the harmonic mean over directions.", "The distance to the next band is the least at one k-point, among the states within 0.1 eV of the edge.", "Coordinates of k are in the reciprocal axes of the conventional cell.", "The remaining notes are on the crystal's structure and ground state.", "r²SCAN puts Cu's and Ag's filled d levels too high, so such a compound's gap is typically 0.6 to 1.1 eV too narrow, and can close."], "caution": "Some of these results are doubtful; see the notes after them.", "structure": {"cell": {"a": 7.466, "b": 7.469, "c": 7.486, "alpha": 90.58, "beta": 119.22, "gamma": 119.44}, "sites": [["Ag", "1a", 0, 0, 0], ["Ag", "1a", 0.0145, 0.2612, 0.3816], ["Ag", "1a", 0.3261, 0.1055, 0.4981], ["Ag", "1a", 0.339, 0.3267, 0.8968], ["Ag", "1a", 0.4026, 0.7879, 0.3891], ["Ag", "1a", 0.5687, 0.5844, 0.6983], ["Ag", "1a", 0.7537, 0.389, 0.4617], ["Ag", "1a", 0.8292, 0.8147, 0.4182], ["Ag", "1a", 0.8626, 0.3636, 0.8887], ["B", "1a", 0.3856, 0.8637, 0.9057], ["S", "1a", 0.1652, 0.7628, 1.0017], ["S", "1a", 0.186, 0.7625, 0.5896], ["S", "1a", 0.3651, 0.3875, 0.3179], ["S", "1a", 0.5949, 0.7522, 1.0084], ["S", "1a", 0.6025, 0.1794, 0.0273], ["S", "1a", 0.8698, 0.1226, 0.6392]], "relaxed_in": "r²SCAN", "starting_structure": "a guess, made by putting other elements into another crystal's structure, and relaxing or resizing it with learned potentials"}, "values": {"electron_mass_mₑ": 0.18, "electron_masses_by_direction_mₑ": {"at 14° from [111]": 0.15, "at 14° from [01−1]": 0.19, "at 10° from a": 0.21}, "electron_density_of_states_mass_mₑ": 0.17, "effective_density_of_conduction_states_at_300_K_per_cm3": 1.8e+18, "conduction_bottom_at": "Γ", "distance_to_the_next_conduction_band_eV": 1.94, "hole_mass_mₑ": 1.6, "hole_masses_by_direction_mₑ": {"at 20° from [101]": 1.1, "at 20° from [111]": 1.9, "at 7° from [11−1]": 2.7}, "hole_density_of_states_mass_mₑ": 3.0, "effective_density_of_valence_states_at_300_K_per_cm3": 1.3e+20, "valence_top_at": "near k = (−0.14, 0.03, 0.17)", "distance_to_the_next_valence_band_eV": 0.03}, "ground_state": {"method": "r²SCAN", "program": "dft", "energy_above_hull_meV_per_atom": 0, "magnetic_order": "none"}, "notes_on_the_results": {"notes": ["The valence band comes within 0.02 eV of its top at a point near k = (0.1, 0.14, −0.1) too.", "The gap of these bands, 0.66 eV, is well under HSE06's with spin–orbit coupling, 1.17, so a light band's mass is probably too light."], "on_the_method": {"known_error": "These bands' gap is far from HSE06's, which our tests don't cover, and a light band's mass can then be off by a factor of two or more."}}, "run_times": {"this_property": ["r²SCAN single point with band energies, 6 runs (16 atoms, 100 k-points): from 16 s (bands at 1 k-point) to 58 s (bands at 320 k-points) on 16 vCPUs (AMD EPYC), summing to 4.4 min.", "BoltzTraP2, band interpolation and Boltzmann transport (16 atoms, 6 bands, 642 irreducible k-points): 11 s on 4 vCPUs (AMD EPYC).", "Together these used 71 vCPU-minutes."]}}